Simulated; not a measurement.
{"formula": "PtIn8O8", "space_group": "Fm-3m", "property": "phonon spectrum", "method": {"name": "harmonic phonons by finite displacements in r²SCAN", "program": "The DFT code for the forces and phonopy 4.13 for the interpolation, with our own scripts for the force constants and sums", "known_error": "In our tests of r²SCAN on insulators without moments, the highest optical frequency at Γ, without any longitudinal shift, was typically 1.3% from the measured one (91 crystals) and the entropy at 298 K 1.2% (62), with nine in ten within about 6 and 4%, but one soft polar mode was 30% too low."}, "notes": ["The force constants are from frozen waves at 3 distinct wavevectors, on a superlattice that is at least 14 Å across.", "The LO–TO splitting is from Born charges and ε∞ found by perturbation theory with r²SCAN.", "The sums over the modes are given whether or not the crystal survives to each temperature, and leave out anharmonicity and thermal expansion.", "An instability between the calculated wavevectors could be missed, as could a weak one to a uniform strain.", "The Debye temperature is that of a Debye spectrum with the same mean frequency, and can lie far from the usual one, which rests on the sound waves.", "The dispersion's lines are in the reciprocal axes of the conventional cell, and run from Γ up to the wave that doubles the primitive cell. A point with * is interpolated, which is least sure for the lowest branches, and can make a real mode imaginary. At ζ = 0 the longitudinal modes have their shift for that direction.", "The values leave out spin–orbit coupling.", "The remaining notes are on the crystal's structure and ground state.", "The gap of an oxide of Zn, Cd, In or tetravalent Sn in r²SCAN is often half the real one."], "structure": {"cell": {"a": 10.257}, "sites": [["Pt", "4a", 0, 0, 0], ["In", "8c", 0.25, 0.25, 0.25], ["In", "24e", 0.2559, 0, 0], ["O", "32f", 0.3662, 0.3662, 0.3662]], "relaxed_in": "r²SCAN", "starting_structure": "a guess, made by putting other elements into another crystal's structure, and relaxing or resizing it with learned potentials"}, "values": {"has_imaginary_modes": false, "highest_frequency_cm-1": 626, "optical_frequencies_at_gamma_cm-1": [76, 76, 76, 86, 86, 86, 106, 106, 106, 112, 112, 112, 159, 159, 181, 181, 181, 202, 202, 202, 218, 218, 218, 236, 282, 282, 282, 298, 298, 346, 346, 346, 386, 386, 386, 405, 405, 405, 459, 459, 503, 503, 503, 541, 559, 559, 559, 626], "frequencies_at_zone_boundary_cm-1": {"X": [54, 54, 72, 72, 82, 93, 100, 100, 110, 110, 112, 114, 132, 132, 139, 148, 158, 170, 170, 171, 178, 178, 180, 217, 217, 217, 222, 266, 286, 302, 302, 306, 344, 344, 355, 355, 384, 388, 416, 416, 419, 441, 452, 504, 512, 512, 556, 556, 574, 596, 621], "L": [67, 67, 69, 69, 78, 86, 86, 106, 106, 109, 117, 118, 118, 120, 132, 137, 156, 156, 171, 188, 188, 198, 198, 204, 204, 214, 233, 282, 284, 284, 303, 303, 359, 359, 363, 363, 372, 403, 424, 424, 436, 436, 459, 494, 508, 508, 559, 559, 559, 592, 617]}, "dispersion_cm-1": {"(ζ, 0, 0)": {"ζ = 0": [0, 0, 0, 76, 76, 76, 85, 85, 85, 106, 106, 107, 112, 112, 112, 159, 159, 181, 181, 184, 202, 202, 202, 218, 218, 218, 236, 282, 282, 282, 298, 298, 346, 346, 386, 386, 386, 405, 405, 405, 459, 459, 476, 503, 503, 503, 541, 559, 559, 570, 626], "ζ = 1/2*": [35, 35, 77, 79, 79, 86, 91, 91, 101, 103, 106, 106, 113, 121, 121, 152, 158, 177, 177, 187, 190, 190, 193, 209, 218, 218, 233, 271, 289, 289, 295, 307, 346, 346, 372, 372, 386, 412, 412, 414, 422, 449, 473, 492, 508, 508, 557, 557, 561, 584, 623], "ζ = 1": [54, 54, 72, 72, 82, 93, 100, 100, 110, 110, 112, 114, 132, 132, 139, 148, 158, 170, 170, 171, 178, 178, 180, 217, 217, 217, 222, 266, 286, 302, 302, 306, 344, 344, 355, 355, 384, 388, 416, 416, 419, 441, 452, 504, 512, 512, 556, 556, 574, 596, 621]}, "(ζ, ζ, 0)": {"ζ = 0": [0, 0, 0, 76, 76, 76, 85, 85, 85, 106, 106, 107, 112, 112, 112, 159, 159, 181, 181, 184, 202, 202, 202, 218, 218, 218, 236, 282, 282, 282, 298, 298, 346, 346, 386, 386, 386, 405, 405, 405, 459, 459, 476, 503, 503, 503, 541, 559, 559, 570, 626], "ζ = 1/2*": [53, 64, 77, 78, 79, 89, 92, 96, 102, 104, 112, 113, 118, 123, 125, 154, 154, 164, 176, 178, 186, 190, 198, 204, 211, 217, 232, 278, 280, 292, 299, 307, 341, 358, 360, 363, 394, 408, 414, 421, 427, 442, 466, 481, 507, 522, 539, 559, 580, 584, 619], "ζ = 1": [54, 54, 72, 72, 82, 93, 100, 100, 110, 110, 112, 114, 132, 132, 139, 148, 158, 170, 170, 171, 178, 178, 180, 217, 217, 217, 222, 266, 286, 302, 302, 306, 344, 344, 355, 355, 384, 388, 416, 416, 419, 441, 452, 504, 512, 512, 556, 556, 574, 596, 621]}, "(ζ, ζ, ζ)": {"ζ = 0": [0, 0, 0, 76, 76, 76, 85, 85, 85, 106, 106, 107, 112, 112, 112, 159, 159, 181, 181, 184, 202, 202, 202, 218, 218, 218, 236, 282, 282, 282, 298, 298, 346, 346, 386, 386, 386, 405, 405, 405, 459, 459, 476, 503, 503, 503, 541, 559, 559, 570, 626], "ζ = 1/4*": [39, 39, 68, 77, 78, 78, 87, 87, 101, 103, 103, 110, 117, 117, 118, 156, 156, 170, 186, 188, 188, 196, 196, 214, 214, 217, 235, 281, 281, 282, 302, 302, 350, 350, 376, 376, 379, 404, 414, 414, 450, 450, 471, 492, 505, 505, 555, 559, 559, 578, 623], "ζ = 1/2": [67, 67, 69, 69, 78, 86, 86, 106, 106, 109, 117, 118, 118, 120, 132, 137, 156, 156, 171, 188, 188, 198, 198, 204, 204, 214, 233, 282, 284, 284, 303, 303, 359, 359, 363, 363, 372, 403, 424, 424, 436, 436, 459, 494, 508, 508, 559, 559, 559, 592, 617]}}, "density_of_states": {"bin_width_cm-1": 40, "percent_of_modes": [1, 8, 16, 9, 11, 8, 2, 8, 5, 5, 8, 4, 5, 5, 4, 2]}, "mean_frequency_cm-1": 273, "mean_frequency_by_element_cm-1": {"Pt": 139, "In": 152, "O": 410}, "debye_temperature_of_the_mean_frequency_K": 524, "widest_gap_cm-1": 31, "branch_groups": [{"branches": 27, "range_cm-1": [0, 236], "kinetic_energy_percent": {"In": 84, "Pt": 11}}, {"branches": 5, "range_cm-1": [266, 308], "kinetic_energy_percent": {"O": 95}}, {"branches": 18, "range_cm-1": [339, 596], "kinetic_energy_percent": {"O": 95}}, {"branches": 1, "range_cm-1": [617, 626], "kinetic_energy_percent": {"O": 96}}], "zero_point_energy_meV_per_atom": 50.8, "vibrational_free_energy_meV_per_atom": {"50 K": 50, "100 K": 48, "200 K": 34, "298 K": 12, "600 K": -95, "1000 K": -295}, "vibrational_entropy_J_per_K_mol_atoms": {"50 K": 2.4, "100 K": 7.8, "200 K": 17.8, "298 K": 25.6, "600 K": 41.5, "1000 K": 53.8}, "isochoric_heat_capacity_J_per_K_mol_atoms": {"50 K": 5.0, "100 K": 10.9, "200 K": 17.9, "298 K": 21.0, "600 K": 23.8, "1000 K": 24.5}, "isochoric_specific_heat_at_298_K_J_per_g_K": 0.287, "mean_on_site_force_constant_N_per_m": {"Pt": 258, "In": 205, "O": 173}, "rms_displacement_along_one_axis_at_298_K_Å": {"Pt": 0.063, "In": 0.076, "O": 0.083}, "rms_displacement_along_one_axis_at_0_K_Å": {"Pt": 0.028, "In": 0.035, "O": 0.055}}, "ground_state": {"method": "r²SCAN", "program": "dft", "energy_above_hull_meV_per_atom": 0, "magnetic_order": "none"}, "notes_on_the_results": {"notes": ["The optical frequencies at Γ are without the shift of the longitudinal modes, which takes none above the highest.", "The zone's boundary is listed only where a wave doubles the cell. The softest mode there has 72% of its kinetic energy on In and 20% on Pt, and moves the atoms mostly across the wavevector."]}, "run_times": {"this_property": ["r²SCAN single point (17 atoms, 128 k-points): 15 s on 4 vCPUs (AMD EPYC).", "r²SCAN single point, 16 runs: from 15 s (17 atoms, 128 k-points) to 42 s (34 atoms, 64 k-points) on 16 vCPUs (AMD EPYC), summing to 8.6 min.", "r²SCAN DFPT permittivity and Born charges with their ground state (17 atoms, 5×5×5 k-mesh, further k-points of its own for the field's response): 79 s on 16 vCPUs (AMD EPYC).", "phonopy, phonon spectrum and thermal properties from given force constants (17 atoms): 4 s on 4 vCPUs (Intel Xeon).", "phonopy, phonon density of states from given force constants (17 atoms): 2 s on 4 vCPUs (Intel Xeon).", "phonopy, phonon dispersion from given force constants (17 atoms): 1 s on 4 vCPUs (Intel Xeon).", "Together these used 2.7 vCPU-hours."]}}